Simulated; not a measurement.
{"reaction": "Rh(EtCp) + SiH4 → RhH(EtCp)(SiH3)", "what": "Oxidative addition in the gas: the metal inserts into the Si–H bond of SiH4.", "abbreviations": {"EtCp": "ethylcyclopentadienyl, C7H9"}, "about": "One reaction of two uncharged molecules in the gas. The first is a precursor for atomic layer or chemical vapour deposition, a fragment of one or the product of its earlier exchanges, and the other a co-reactant, etchant, by-product or radical that it may meet. Such reactions run where doses overlap, and are only analogues of those on a surface. The reaction was listed by rule, so the same pair may react faster in another way, and its molecules may never have been made. Each is taken as a monomer, though some, such as BH3 and many of Al's, dimerise. Formulas show which atoms are joined, and no multiple bonds.", "method": {"program": "PySCF 2.15.1, in Gaussian basis sets with density fitting. Elements beyond Kr have scalar-relativistic core potentials, and lighter ones no relativity.", "search": "The learned potential OrbMol-v2 searched each molecule's shapes, conformers and spins. It sought the path from random guesses with the bonds half made, and by drawing the free molecules together, and followed each saddle down on both sides. Isomers of one complex are taken to interconvert freely.", "structures": "The lowest few forms of each molecule and the lowest path's saddles were relaxed in ωB97X-D3(BJ), in def2-TZVP with def2-SVP on C and H. So were that path's intermediates, and the reactants' complex and the deepest one where the potential binds them by over 34 kJ/mol, in one whole spin. That functional also gave the harmonic vibrations (by finite differences), the dipoles, the Mayer bond orders and the Hirshfeld charges, whose free atoms are spherical, spin-restricted Hartree–Fock ones.", "energies": "Single points on those structures in def2-TZVPD, with no counterpoise correction. ωB97M-V is the main method, and each molecule has the spin that is lowest in it. Open shells are unrestricted, and so is a singlet saddle, pair's complex or molecule with a partly filled d shell, where ωB97X-D3(BJ) finds that lower. Those states were tested for stability only in that functional, from which the others start. The d⁰ molecules of Cr, Ru and Os were tested too, unless a doubt says otherwise, but are taken as open shells only where all four functionals prefer that by 8 kJ/mol or more, since exact exchange favours it. Other singlet molecules are restricted and untested. r²SCAN has no exact exchange, and usually puts barriers too low. Spin–orbit coupling is left out, but for the levels of free O, OH and halogen atoms, which are from separate first-order PBE0 runs in our DFT code.", "CCSD(T)": "On restricted Hartree–Fock orbitals with a frozen core, in def2-TZVPP, plus MP2's change on going to def2-QZVPP. It isn't extrapolated to a complete basis. Transition metals' outer s and p shells, and the d shells of Ga to Br and In to I, are correlated in these valence bases with no counterpoise correction, which overbinds their saddles and complexes (by up to 26 kJ/mol, or 39%, in a few tests in MP2).", "thermal_terms": "Ideal gases at 1 bar, of rigid rotors with unscaled harmonic vibrations, each in one conformer. The entropy of modes under about 100 cm⁻¹ is damped by Grimme's formula. All the methods share these terms.", "rates": "Transition-state theory from the free reactants over each saddle, with Eckart's tunnelling. That is in series with their meeting, as hard spheres 5 Å across, and with the products' parting, by detailed balance with such a meeting (or for a single product, with its falling apart at kT/h). They're forward rates, in the limit of high pressure, with any complex in a steady state. An error of 10 kJ/mol changes one eightfold at 300 °C. The shared entropies' error can be tenfold too, and isn't in the spread."}, "known_errors": ["Against measurements on small molecules, ωB97M-V missed three of our five marks. Its reaction enthalpies are off by 7 kJ/mol on average (8%) in 27 cases with no transition metal, which passed, and by 20 (24%) in 14 with one, which missed. Its 16 rates of abstraction are off threefold on average, which passed. Its 12 other rates are off twentyfold, and their changes between like cases by 106%, which missed. The worst are its only two of transition metals: Ti(NMe2)4 with NH3 is ten million times too slow, for no known reason, and Fe(CO)4 with H2, which changes spin, 20,000 times too fast. Its 20 activation energies are off by 7 kJ/mol (42%), which missed. In that order CCSD(T), which lacks that Ti case, is off by 6%, 16%, elevenfold, eightfold and 21%. Four more cases have no calculated rate. Nearly all the rates are of silanes and germanes, and none is of Mo, W, Ru, Rh or Ir, nor of an exchange between centres, a silylation, an addition to an oxo or a transfer of O.", "In 47 random cases with a rate, most of them small, a separate search from other random starts gave one over ten times higher in 1 (2%), by 300,000 times, and over ten times lower in 2.", "DFT refines only the potential's lowest saddle for a stage, unless that fails. "], "molecules": {"Rh(EtCp)": {"spin": "triplet", "other_spins_over_it_kJ_mol": {"singlet, as one determinant that mixes spins (⟨S²⟩ is 1.00 in ωB97M-V), so the pure spin's gap can be twice this": {"ωB97M-V": 26.9, "PW6B95-D3(BJ)": 24.5, "PBE0-D3(BJ)": 25.5, "r²SCAN-D4": 23.7}}, "charges_e": ["Rh +0.23"], "dipole_D": 1.5, "symmetry_number": 1}, "SiH4": {"spin": "singlet", "reacting_bonds": ["Si–H 1.48 Å, order 0.96"], "charges_e": ["Si +0.29"], "dipole_D": 0.0, "symmetry_number": 12}, "RhH(EtCp)(SiH3)": {"spin": "singlet", "reacting_bonds": ["Rh–Si 2.14 Å, order 1.17", "Rh–H 1.56 Å, order 0.79"], "charges_e": ["Rh +0.15"], "dipole_D": 1.6, "symmetry_number": 1}}, "the_parted_bond_in_the_product": "Si–H 2.31 Å, order 0.14", "reaction_enthalpy_at_298_K_kJ_mol": {"ωB97M-V": -190.3, "PW6B95-D3(BJ)": -191.1, "PBE0-D3(BJ)": -208.3, "r²SCAN-D4": -244.5, "CCSD(T)": -231.7, "range": "54.2 kJ/mol, 25% of their mean size", "signs": "agree"}, "of_which_zero_point_kJ_mol": 7.0, "reaction_entropy_at_298_K_J_mol_K": -166.8, "ωB97M-V_reaction_free_energy_at_1_bar_kJ_mol": {"100 °C": -127.8, "200 °C": -111.0, "300 °C": -94.4, "400 °C": -77.9}, "paths": [{"whole_spin": "singlet", "tries": 88, "path": "The lowest found. A lower one may exist.", "stages": [{"no_barrier": "On the potential the free reactants can fall together into the product with no barrier. ωB97X-D3(BJ) single points at 23 places on that approach, from +48 to -205 kJ/mol over those molecules in their lowest spins, show none over 4 kJ/mol, though one between two of them wouldn't show, and that functional and basis tend to bind more than ωB97M-V does."}]}, {"whole_spin": "triplet", "tries": 216, "path": "The lowest found. A lower one may exist.", "stages": [{"no_barrier": "On the potential the free reactants can fall together into an intermediate with both the old and the new bonds with no barrier. ωB97X-D3(BJ) single points at 24 places on that approach, from +3 to -123 kJ/mol over those molecules in their lowest spins, show none over 4 kJ/mol, though one between two of them wouldn't show, and that functional and basis tend to bind more than ωB97M-V does."}, {"saddle_between": "an intermediate with both the old and the new bonds and the product, by descents in DFT", "imaginary_mode_cm-1": "861i", "enthalpy_over_the_free_reactants_at_298_K_kJ_mol": {"ωB97M-V": -60.7, "PW6B95-D3(BJ)": -60.6, "PBE0-D3(BJ)": -78.2, "r²SCAN-D4": -111.9, "range": "51.3 kJ/mol, 66% of their mean size", "signs": "agree"}, "of_which_zero_point_kJ_mol": 0.2, "entropy_at_298_K_J_mol_K": -139.3, "parting": ["Si–H 2.55 Å, order 0.11"], "forming": ["Rh–Si 2.31 Å, order 0.98", "Rh–H 1.61 Å, order 0.84"], "charge_on_the_first_reactants_atoms_e": 0.25, "spin_on_them": 1.88, "structure_Å": "Rh 0.00 0.00 0.00; C 3.86 -1.98 -1.86; H 4.27 -3.00 -1.86; H 4.62 -1.31 -1.42; H 3.70 -1.67 -2.90; C 2.55 -1.92 -1.07; H 2.72 -2.25 -0.03; H 1.81 -2.61 -1.50; C 1.96 -0.53 -1.05; C 1.09 0.03 -2.02; H 0.69 -0.49 -2.89; C 0.88 1.42 -1.70; H 0.26 2.12 -2.26; C 1.60 1.71 -0.52; H 1.63 2.67 0.00; C 2.26 0.51 -0.10; H 2.91 0.40 0.77; Si -1.36 -1.84 -0.31; H -0.82 -2.75 -1.36; H -2.76 -1.51 -0.71; H -1.41 -2.63 0.96; H -1.28 0.41 0.89"}], "lowest_complexes_found": [{"what": "an intermediate with both the old and the new bonds", "enthalpy_over_the_free_reactants_at_298_K_kJ_mol": {"ωB97M-V": -104.2, "PW6B95-D3(BJ)": -110.4, "PBE0-D3(BJ)": -125.3, "r²SCAN-D4": -152.9, "range": "48.7 kJ/mol, 40% of their mean size", "signs": "agree"}, "entropy_at_298_K_J_mol_K": -142.1, "parting": ["Si–H 1.81 Å, order 0.41"], "forming": ["Rh–Si 2.35 Å, order 0.78", "Rh–H 1.62 Å, order 0.58"], "charge_on_the_first_reactants_atoms_e": 0.17, "spin_on_them": 1.87}]}], "rates": {"whole_spin": "singlet", "no_saddle": "The methods enter only by the reaction's free energy, so their agreement says nothing of the rate's error.", "°C": [100, 200, 300, 400], "log10_rate_constant_cm3_per_molecule_and_s": {"hard spheres": [-9.4, -9.3, -9.3, -9.2]}, "ωB97M-V_log10_chance_per_collision": [0.0, 0.0, 0.0, 0.0], "ωB97M-V_limited_at_300_°C_by": "the reactants' meeting, so this is only a ceiling, and the need to line up can make the real rate far lower"}, "doubts": ["A single product has to lose its energy in collisions, so at a reactor's low pressure the rate can be far lower, or the product may fall apart in another way.", "Some of these results are doubtful; see the notes after them."], "notes_on_the_results": {"doubts": ["The rate is the singlet path's, which the reactants in their lowest spins can reach only by a change of spin. That crossing wasn't calculated, and can make it far slower.", "In the product an atom bridges the metal and a Si (Si–H 1.87 Å, order 0.43), which its formula doesn't show."]}, "run_times": ["search over shapes, conformers and spins, with the learned potential OrbMol-v2, 3 runs (5 to 22 atoms): 13 to 177 s each on 4 vCPUs (AMD EPYC, Intel Xeon).", "ωB97X-D3(BJ) relaxations and vibrations, and single points in four functionals, in PySCF, 2 runs (17 to 22 atoms): 2,053 to 2,721 s each on 16 vCPUs (AMD EPYC).", "ωB97X-D3(BJ) relaxations and vibrations, and single points in four functionals, in PySCF (5 atoms): 24 s on 4 vCPUs (AMD EPYC).", "search for a reaction's path, with the learned potential OrbMol-v2, 3 runs (22 atoms): 628 to 1,666 s each on 16 vCPUs (AMD EPYC).", "ωB97X-D3(BJ) single points along a path, in PySCF, 2 runs (22 atoms): 1,294 to 1,725 s each on 8 vCPUs (AMD EPYC).", "ωB97X-D3(BJ) saddle search and vibrations, and single points in four functionals, in PySCF (22 atoms): 9,300 s on 8 vCPUs (Intel Xeon).", "ωB97X-D3(BJ) relaxation of a complex, its vibrations, and single points in four functionals, in PySCF (22 atoms): 4,842 s on 8 vCPUs (Intel Xeon).", "CCSD(T) in a triple-zeta basis, and MP2 in that and a quadruple-zeta one, in PySCF, 2 runs (17 to 22 atoms): 6,091 to 18,105 s each on 32 vCPUs (AMD EPYC).", "CCSD(T) in a triple-zeta basis, and MP2 in that and a quadruple-zeta one, in PySCF (5 atoms): 38 s on 4 vCPUs (AMD EPYC)."]}